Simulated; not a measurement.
{"formula": "Zr3Ni7As4", "space_group": "C2/m", "property": "Bader charges", "method": {"name": "r²SCAN, with Bader's analysis of the density", "program": "our DFT code", "known_error": "In our tests on over 100 crystals, our DFT code's and VASP's mean charges of an element differed by 0.01 e in the median, and by about 0.3 e at most, in perchlorates, where our DFT code's match a calculation with all the electrons."}, "notes": ["Sites are numbered by element in the order of the structure's list, and are given only where an element's atoms differ by 0.05 e or more.", "A Bader charge is not an oxidation state: in a salt it's usually smaller, and in an alloy it also counts how the atoms share the space.", "Our own script averages the atoms' charges, and gives any maximum of the density on a bond between two like atoms of a non-metal or metalloid to those atoms.", "Electrons between the atoms, as in an electride, count as an atom's unless the density has a maximum there."], "structure": {"cell": {"a": 14.323, "b": 3.806, "c": 8.773, "beta": 125.54}, "sites": [["Zr", "2a", 0, 0, 0], ["Zr", "4i", 0.3229, 0, 0.33], ["Ni", "2c", 0, 0, 0.5], ["Ni", "4i", 0.1589, 0, 0.4262], ["Ni", "4i", 0.3131, 0, 0.9788], ["Ni", "4i", 0.4899, 0, 0.6993], ["As", "4i", 0.1111, 0, 0.8282], ["As", "4i", 0.3398, 0, 0.7372]], "relaxed_in": "r²SCAN", "starting_structure": "a guess, made by putting other elements into another crystal's structure, and relaxing or resizing it with learned potentials"}, "values": {"mean_charges_e": {"Zr": 1.67, "Ni": -0.23, "As": -0.86}, "charges_of_unlike_sites_e": {"Ni1": -0.35, "Ni2": -0.24, "Ni3": -0.17, "Ni4": -0.22, "As1": -0.73, "As2": -0.98}, "mean_basin_volumes_Å3": {"Zr": 13.3, "Ni": 12.2, "As": 17.3}}, "ground_state": {"method": "r²SCAN", "program": "our DFT code", "energy_above_hull_meV_per_atom": 0, "magnetic_order": "none"}, "run_times": {"this_property": ["Our DFT code, r²SCAN single point with Bader charges (14 atoms, 432 k-points): 32 s on 16 vCPUs (AMD EPYC)."]}}